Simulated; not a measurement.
{"property": "how strain changes a point defect's energies", "host": "zinc-blende GaAs", "formula": "GaAs", "defect": "Au on a site of Ga", "symbol": "Au_Ga", "method": "Plane-wave PAW DFT, in a supercell of 256 sites with one k-point away from Γ, Gaussian smearing of 0.01 eV and no symmetry, at 0 K and without vibrations, dispersion or spin–orbit coupling. Each charge starts from its own lowest site, structure and spin, which a search of many sites, rebonded shapes and random moves had found in r²SCAN and HSE06, without strain. Other low shapes or spins were tried again here, and any that came lower was taken. HSE06 relaxed the atoms to 0.005 eV/Å without strain, and to 0.01 at each strain of the series. DD-r²SCAN and r²SCAN each moved the atoms again, without strain. Each method has its own lattice and elastic constants, and its cutoff's middle is 390 eV in HSE06, 450 eV in DD-r²SCAN and 450 eV in r²SCAN. DD-r²SCAN is a dielectric-dependent global hybrid on r²SCAN, whose 8.6% of exact exchange is the inverse of r²SCAN's optical permittivity. G₀W₀ gives only the slope of the host's gap, on r²SCAN's orbitals and lattice and among 6×6×6 k-points, and warned that its gap or screening isn't converged. Each relaxed cell was searched for lower electronic states, with an open shell's net spin held. A strained one starts from the unstrained structure and magnetic order, so another form may come lower under strain. Dipoles come from the stress less the perfect supercell's, averaged over the defect's own symmetry. Charged formation energies have Kumagai and Oba's correction, with r²SCAN's static permittivity and its slope in the strain. Their dipoles take the band edge's own slope, in place of the program's estimated offset.", "known_error": "Against measurements, and as a share of their mean size, HSE06 missed the volumes of 12 dopants in Si, Ge, GaAs and diamond by 20% on average, the pressure shifts of 16 levels in Si, Ge, GaAs and InP by 19%, and the traceless dipoles of 6 defects in Si and diamond by 26%, with every clear sign right. Most of those levels' shifts are largely the band's own. No other host was checked, and so no oxide or nitride.", "definitions": "Strain and stress are positive in tension. The conventional cell's a lies along x and its b in the plane of x and y, and tensors are listed as xx, yy, zz, yz, xz and xy. The elastic dipole is minus the formation energy's slope in the strain, with the atoms' chemical potentials fixed. The relaxation volume is that energy's slope in the pressure, where 1 Å³ is 6.24 meV/GPa. It's the crystal's change of volume at a fixed number of sites. An atom's listed neighbours are only its nearest, and may leave out bonds that are over about a tenth longer. A charged defect's values depend on where its electrons go, and have the Fermi level tied to the valence band's top unless they name the conduction band. Where a strain splits either edge, dipoles and slopes take its mean, while the series takes the highest valence state and the lowest conduction one. Under biaxial strain the crystal is a film on the named plane with a free face, and under uniaxial stress a bar along the named direction with free sides, both by linear elasticity. Slopes are for the printed orientation under each equivalent plane or direction. The series takes at each sign the one that lowers the energy most, as if the defect could turn. Each charge is oriented and turned by itself, so the difference of two charges' printed slopes needn't be a level's.", "notes": ["At the charge 0: Another spin lay close in the search, so the spin is uncertain.", "By the search it can also take the charge +1, at which it wasn't strained."], "host_crystal": {"space_group": "F-43m", "a_b_c_Å": {"HSE06": [5.684, 5.684, 5.684], "DD-r²SCAN": [5.658, 5.658, 5.658], "r²SCAN": [5.668, 5.668, 5.668]}, "volume_per_atom_Å3": {"HSE06": 22.95, "DD-r²SCAN": 22.64, "r²SCAN": 22.76}, "bulk_modulus_GPa": {"HSE06": 72, "DD-r²SCAN": 75, "r²SCAN": 72}, "elastic_constants_in_HSE06_GPa": {"C11": 117, "C12": 50, "C44": 60}, "band_gap_eV": {"HSE06": 1.28, "DD-r²SCAN": 1.4, "r²SCAN": 0.96}, "gap_under_pressure_meV_per_GPa": {"HSE06": 117.0, "DD-r²SCAN": 113.9, "r²SCAN": 110.7, "G₀W₀": 123.9}, "dipole_to_add_per_unit_charge_for_the_conduction_band_in_HSE06_eV": [8.4, 8.4, 8.4, 0.0, 0.0, 0.0]}, "states": [{"charge": 0, "net_spin_μB": 2, "structure_in_HSE06": {"point_group_within_0.04_Å": "mm2", "in_words": "One Au has 4 As at 2.48 to 2.56 Å, and lies on a site of Ga, which in the perfect crystal has 4 neighbours at a mean 2.46 Å. The largest moments, in μB, are 0.35 on Au, 0.28 on As, 0.28 on As and 0.12 on As.", "nearest_atoms_Å": ["Au 0.00 0.00 0.00", "As -1.51 -1.27 -1.50", "As 1.51 -1.27 1.51", "As 1.43 1.56 -1.43", "As -1.43 1.56 1.43"]}, "Bader_charges_and_volumes_in_HSE06": "Au -0.26 e and 26.6 Å³; the perfect host's As -0.82 e and 29.4 Å³; the perfect host's Ga +0.82 e and 16.5 Å³", "elastic_dipole_eV": {"HSE06": [2.7, -0.1, 2.7, 0.0, 3.7, 0.0], "DD-r²SCAN": [2.8, 0.0, 2.8, 0.0, 3.8, 0.0], "r²SCAN": [2.7, 0.0, 2.7, 0.0, 3.7, 0.0]}, "relaxation_volume_Å3": {"HSE06": 4.0, "DD-r²SCAN": 4.0, "r²SCAN": 4.0}, "slopes_of_the_formation_energy": {"meV_per_%_of_biaxial_strain": {"(0 0 1), (1 0 0)": {"HSE06": -3, "DD-r²SCAN": -4, "r²SCAN": -4}, "(0 1 0)": {"HSE06": -56, "DD-r²SCAN": -57, "r²SCAN": -54}}, "meV_per_%_of_strain_under_uniaxial_stress": {"[1 1 0], [1 -1 0], [0 1 1], [0 1 -1]": {"HSE06": -2, "DD-r²SCAN": -2, "r²SCAN": -2}, "[1 0 -1]": {"HSE06": 10, "DD-r²SCAN": 10, "r²SCAN": 11}, "[1 0 1]": {"HSE06": -65, "DD-r²SCAN": -66, "r²SCAN": -64}}}}, {"charge": -1, "net_spin_μB": 1, "structure_in_HSE06": {"point_group_within_0.04_Å": "-42m", "in_words": "One Au has 4 As at 2.50 to 2.51 Å, and lies on a site of Ga, which in the perfect crystal has 4 neighbours at a mean 2.46 Å. The largest moments, in μB, are 0.21 on Au, 0.10 on As and 0.10 on As.", "nearest_atoms_Å": ["Au 0.00 0.00 0.00", "As -1.48 -1.38 -1.48", "As 1.48 1.37 -1.48", "As 1.48 -1.38 1.48", "As -1.48 1.38 1.48"]}, "Bader_charges_and_volumes_in_HSE06": "Au -0.27 e and 26.5 Å³", "elastic_dipole_eV": {"HSE06": [3.6, -1.8, 3.6, 0.0, 0.0, 0.0], "DD-r²SCAN": [3.8, -1.7, 3.8, 0.0, 0.0, 0.0], "r²SCAN": [3.7, -1.6, 3.7, 0.0, 0.0, 0.0]}, "relaxation_volume_Å3": {"HSE06": 4.1, "DD-r²SCAN": 4.2, "r²SCAN": 4.3}, "relaxation_volume_with_the_Fermi_level_at_the_conduction_band_Å3": {"HSE06": -14.7, "DD-r²SCAN": -14.0, "r²SCAN": -13.5}, "slopes_of_the_formation_energy": {"meV_per_%_of_biaxial_strain": {"(0 0 1), (1 0 0)": {"HSE06": 13, "DD-r²SCAN": 12, "r²SCAN": 10}, "(0 1 0)": {"HSE06": -89, "DD-r²SCAN": -91, "r²SCAN": -87}}, "meV_per_%_of_strain_under_uniaxial_stress": {"[1 1 0], [1 -1 0], [0 1 1], [0 1 -1]": {"HSE06": 6, "DD-r²SCAN": 6, "r²SCAN": 5}, "[1 0 -1], [1 0 1]": {"HSE06": -43, "DD-r²SCAN": -45, "r²SCAN": -43}}}}, {"charge": -2, "net_spin_μB": 0, "structure_in_HSE06": {"point_group_within_0.04_Å": "-43m", "in_words": "One Au has 4 As at 2.50 Å, and lies on a site of Ga, which in the perfect crystal has 4 neighbours at a mean 2.46 Å.", "nearest_atoms_Å": ["Au 0.00 0.00 0.00", "As -1.44 -1.44 -1.44", "As 1.44 1.44 -1.44", "As 1.44 -1.44 1.44", "As -1.44 1.44 1.44"]}, "Bader_charges_and_volumes_in_HSE06": "Au -0.32 e and 26.6 Å³", "elastic_dipole_eV": {"HSE06": [2.8, 2.8, 2.8, 0.0, 0.0, 0.0], "DD-r²SCAN": [2.9, 2.9, 2.9, 0.0, 0.0, 0.0], "r²SCAN": [2.8, 2.8, 2.8, 0.0, 0.0, 0.0]}, "relaxation_volume_Å3": {"HSE06": 6.1, "DD-r²SCAN": 6.2, "r²SCAN": 6.2}, "relaxation_volume_with_the_Fermi_level_at_the_conduction_band_Å3": {"HSE06": -31.4, "DD-r²SCAN": -30.3, "r²SCAN": -29.3}, "slopes_of_the_formation_energy": {"meV_per_%_of_biaxial_strain": {"(0 0 1), (0 1 0), (1 0 0)": {"HSE06": -32, "DD-r²SCAN": -33, "r²SCAN": -32}}, "meV_per_%_of_strain_under_uniaxial_stress": {"[1 1 0], [1 -1 0], [1 0 -1], [0 1 1], [0 1 -1], [1 0 1]": {"HSE06": -16, "DD-r²SCAN": -16, "r²SCAN": -16}}}}], "levels": [{"transition": "(0/-1)", "above_the_valence_band_eV": {"HSE06": 0.38, "DD-r²SCAN": 0.42, "r²SCAN": 0.28}, "growth_of_its_distance_from_the_valence_band_meV_per_GPa": {"HSE06": 0, "DD-r²SCAN": 1, "r²SCAN": 1}, "growth_of_its_distance_from_the_conduction_band_meV_per_GPa": {"HSE06": 117, "DD-r²SCAN": 113, "r²SCAN": 109}}, {"transition": "(-1/-2)", "above_the_valence_band_eV": {"HSE06": 0.71, "DD-r²SCAN": 0.76, "r²SCAN": 0.6}, "growth_of_its_distance_from_the_valence_band_meV_per_GPa": {"HSE06": 13, "DD-r²SCAN": 12, "r²SCAN": 12}, "growth_of_its_distance_from_the_conduction_band_meV_per_GPa": {"HSE06": 104, "DD-r²SCAN": 102, "r²SCAN": 99}}], "agreement_of_the_methods": "Each of the defect's volumes and slopes has 3 methods. Of the 16 that aren't close to zero, they agree on every sign, and their range is a median 4% of the largest size. They agree on the order of the charges' volumes.", "series_in_HSE06": {"hydrostatic_pressure": {"volume_change_%": [-1.5, 0.0, 1.5], "pressure_GPa": [1.12, 0.0, -1.04], "band_gap_eV": [1.413, 1.285, 1.158], "charge_0": {"change_in_formation_energy_meV": [27, 0, -27], "mean_distance_from_Au_to_its_4_nearest_As_Å": [2.508, 2.519, 2.53]}, "charge_-1": {"change_in_formation_energy_meV": [28, 0, -28], "mean_distance_from_Au_to_its_4_nearest_As_Å": [2.495, 2.506, 2.516]}, "charge_-2": {"change_in_formation_energy_meV": [42, 0, -44], "mean_distance_from_Au_to_its_4_nearest_As_Å": [2.486, 2.496, 2.507]}, "(0/-1)_above_the_valence_band_eV": [0.381, 0.38, 0.378], "(-1/-2)_above_the_valence_band_eV": [0.725, 0.711, 0.696]}, "biaxial_strain_on_(0 0 1)_unless_another_is_named": {"strain_%": [-2.0, -1.0, 0.0, 1.0, 2.0], "stress_GPa": [-2.67, -1.29, 0.0, 1.2, 2.32], "volume_change_per_unit_strain": 1.15, "band_gap_eV": [1.392, 1.342, 1.285, 1.114, 0.947], "rise_of_the_valence_top_beyond_its_mean_slope_meV": [82, 39, 0, 72, 141], "what_spin–orbit_coupling_would_add_to_that_rise_meV": [1, 1, 0, -29, -48], "charge_0": {"plane": ["(0 0 1)", "(0 0 1)", null, "(0 1 0)", "(0 1 0)"], "change_in_formation_energy_meV": [-100, -36, 0, -57, -118], "mean_distance_from_Au_to_its_4_nearest_As_Å": [2.498, 2.506, 2.519, 2.528, 2.537]}, "charge_-1": {"plane": ["(0 0 1)", "(0 0 1)", null, "(0 1 0)", "(0 1 0)"], "change_in_formation_energy_meV": [-121, -55, 0, -160, -315], "mean_distance_from_Au_to_its_4_nearest_As_Å": [2.49, 2.497, 2.506, 2.513, 2.521]}, "charge_-2": {"change_in_formation_energy_meV": [-109, -48, 0, -178, -353], "mean_distance_from_Au_to_its_4_nearest_As_Å": [2.482, 2.489, 2.496, 2.504, 2.513]}, "(0/-1)_above_the_valence_band_eV": [0.358, 0.361, 0.38, 0.277, 0.182], "(-1/-2)_above_the_valence_band_eV": [0.723, 0.718, 0.711, 0.693, 0.673]}, "uniaxial_stress_along_[1 1 0]_unless_another_is_named": {"strain_%": [-1.0, 0.0, 1.0], "stress_GPa": [-1.25, 0.0, 1.19], "volume_change_per_unit_strain": 0.56, "band_gap_eV": [1.27, 1.285, 1.2], "rise_of_the_valence_top_beyond_its_mean_slope_meV": [59, 0, 34], "what_spin–orbit_coupling_would_add_to_that_rise_meV": [-24, 0, -7], "charge_0": {"direction": ["[1 0 -1]", null, "[1 0 1]"], "change_in_formation_energy_meV": [-13, 0, -64], "mean_distance_from_Au_to_its_4_nearest_As_Å": [2.515, 2.519, 2.524]}, "charge_-1": {"direction": ["[1 1 0]", null, "[1 0 -1]"], "change_in_formation_energy_meV": [-96, 0, -78], "mean_distance_from_Au_to_its_4_nearest_As_Å": [2.503, 2.506, 2.509]}, "charge_-2": {"change_in_formation_energy_meV": [-104, 0, -86], "mean_distance_from_Au_to_its_4_nearest_As_Å": [2.493, 2.496, 2.5]}, "(0/-1)_above_the_valence_band_eV": [0.296, 0.38, 0.366], "(-1/-2)_above_the_valence_band_eV": [0.703, 0.711, 0.703]}}, "run_times": ["r²SCAN relaxation and search for lower states of the perfect supercell, in the DFT code (256 atoms): 281 s on 32 vCPUs (AMD EPYC).", "r²SCAN relaxation, in the DFT code (256 atoms): 1,026 s on 32 vCPUs (AMD EPYC 9755).", "r²SCAN relaxation, in the DFT code (256 atoms): 411 s on 16 vCPUs (AMD EPYC 9755).", "HSE06 relaxation and search for lower states of the perfect supercell, in the DFT code (256 atoms): 90 s on one H200.", "HSE06 relaxation, in the DFT code, 2 runs (256 atoms): 29 to 97 s each on one H100.", "HSE06 relaxation and search for lower states, in the DFT code, 4 runs (256 atoms): 106 to 275 s each on one H100.", "HSE06 relaxations and searches for lower states under strain of the perfect supercell, in the DFT code, 6 runs (256 atoms): 164 to 315 s each on one H200.", "HSE06 relaxations and searches for lower states under strain, in the DFT code, 3 runs (256 atoms): 762 to 828 s each on one H100.", "DD-r²SCAN relaxation and search for lower states of the perfect supercell, in the DFT code (256 atoms): 122 s on one H200.", "DD-r²SCAN relaxation and search for lower states, in the DFT code, 3 runs (256 atoms): 136 to 176 s each on one H100.", "r²SCAN relaxation and search for lower states, in the DFT code, 3 runs (256 atoms): 712 to 1,135 s each on 32 vCPUs (AMD EPYC 9755, Intel Xeon 6975P-C)."]}